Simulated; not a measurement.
{"material": "F-43m GaN(110) on R-3m Ba₃As₂O₈(01-12)", "family": "junctions of semiconductors and insulators", "design": {"substrate": "Ba3As2O8", "film": "GaN F-43m", "fit": 1}, "method": "One abrupt interface between two stoichiometric slabs in vacuum, at 0 K, with the film strained to the substrate. Indices are on the axes of each space group's standard setting. Each crystal was relaxed beforehand in r²SCAN+rVV10 in VASP. The learned potential PET-MAD ranked its faces and endings, and with D3 chose the arrangement, and but for magnetic metals and some other magnets set the film's thinning and inner displacements and each slab's far face, which DFT holds as they are. r²SCAN+rVV10 in our DFT code (PAW, 480 eV, dipole correction) relaxed up to 6 Å on each side of the interface, and the same atoms of each slab alone, for up to three pairs of endings. The values are those of the pair with the highest work of separation less the cost of its two cuts, which is the potential's less what the bare slabs gain in DFT. Band edges are those of the unstrained bulk crystals in HSE06, plus any spin–orbit shift from r²SCAN in VASP, lined up by the atoms' potentials in each slab's middle, and followed to the interface along any field there.", "check_against_measurements": {"summary": "The valence offsets were compared with published measurements on 103 pairs, whatever face was measured, and the conduction offsets on 40, many of them derived from measured gaps. They were 0.91 and 0.93 eV off (root mean square). Half of the valence offsets were within 0.38 eV, but 19 missed by over 1 eV, and the worst by 3.9 eV. Sorted afterwards, those with a face that is said to be made neutral by a partly filled plane, or with a warning of a field, did no better than predicting no change, and those with a gap of over 6 eV were about 1.2 eV off. The work and the dipole are unchecked. About a fifth of the library was added after this comparison: most of its magnets, ordered alloys and semimetals, every crystal of over 24 atoms, and those with Pr, Nd or a noble gas.", "properties": {"valence offset": {"bar": "missed, with a mean error in a change of 0.92 eV, against a bar of 0.35 and 1.76 for predicting no change", "least_change_taken_as_resolved": "0.95 eV"}, "conduction offset": {"bar": "missed, with a mean error in a change of 0.70 eV, against a bar of 0.35 and 1.42 for predicting no change", "least_change_taken_as_resolved": "0.95 eV"}}}, "known_limit": "Our DFT code often warns that a k-mesh, which is shifted off Γ, lacks the crystal's symmetry. For 107 bulk crystals with that warning, the HSE06 gaps were within 0.1 eV of VASP's. Its effect on the slabs is untested.", "warnings": ["Nothing tests how far the two crystals would react in time, or whether this interface could be grown. Other faces, endings or oxygen contents can give very different values."], "substrate": {"formula": "Ba3As2O8", "space_group": "R-3m", "lattice_lengths_A": [5.752, 5.752, 21.204], "face": "(01-12)", "cells_in_the_ending": 1, "outer_planes_before_relaxing": "BaO, O at 0.5 Å, As at 1.2 Å, BaO₄ at 2.0 Å", "on_the_relaxed_bare_face": "each element's outermost atom lies at a depth of 0.0 Å for O, 0.5 Å for Ba and 1.2 Å for As", "hse06_gap_eV": 6.27, "r2scan_rvv10_gap_without_spin_orbit_coupling_eV": 5.1, "spin_orbit_coupling_included": true, "bare_ionisation_energy_eV": 6.98, "bare_electron_affinity_eV": 0.71}, "film": {"formula": "GaN", "space_group": "F-43m", "lattice_lengths_A": [4.497, 4.497, 4.497], "face": "(110)", "cells_in_the_ending": 1, "outer_planes_before_relaxing": "GaN, GaN at 1.6 Å", "on_the_relaxed_bare_face": "each element's outermost atom lies at a depth of 0.0 Å for N and 0.2 Å for Ga", "note": "The lattice lengths are the unstrained crystal's, and the bare levels the strained film's.", "hse06_gap_eV": 3.0, "r2scan_rvv10_gap_without_spin_orbit_coupling_eV": 2.14, "spin_orbit_coupling_included": true, "bare_ionisation_energy_eV": 6.7, "bare_electron_affinity_eV": 3.69}, "fit": "3 cells of GaN(110) on 1 of Ba₃As₂O₈(01-12), with [1-1-2] along [2-1-10], in 44.9 Å² and 124 atoms; the film is strained by +4.4% and +0.3% in the plane and −1.1% along its normal", "values": {"valence_offset_eV": 2.34, "conduction_offset_eV": -0.92, "work_of_separation_J_per_m2": 1.13, "shortest_distance_across_A": 1.95, "interface_dipole_eV": 2.06, "alignment": "straddling (type I), with the lower conduction edge in GaN and the higher valence edge in GaN"}, "standard_errors": {}, "definitions": {"valence_offset_eV": "The film's valence edge less the substrate's.", "conduction_offset_eV": "The film's conduction edge less the substrate's.", "work_of_separation_J_per_m2": "The energy to part the interface into two relaxed slabs, with the film still strained.", "shortest_distance_across_A": "The shortest distance between an atom of the substrate and one of the film.", "interface_dipole_eV": "How far joining raises the film's levels against the substrate's, from where a common vacuum level puts them."}, "search": ["the learned potential PET-MAD, with D3's dispersion, relaxed 32 placings, and has a work of separation of 1.16 J/m² for this one", "Ba₃As₂O₈ ends, before relaxing and in one cell of its face, in BaO, O at 0.5 Å, As at 1.2 Å, BaO₄ at 2.0 Å", "GaN ends, before relaxing and in one cell of its face, in GaN, GaN at 1.6 Å"], "other_endings": [], "bonding": "shortest distance across 1.95 Å (Ga–O, the film's atom first); contacts within 1.17 times their covalent radii and 0.7 Å of both atoms' shortest: Ga–O 4.5 per nm² at 1.95–2.05 Å, N–Ba 2.2 per nm² at 2.57 Å", "structure": {"cell_A": [[5.752, 0.0, 0.0], [0.0, 7.809, 0.0], [0.0, 0.0, 50.4]], "symbols": "O Ba O As O O Ba O O As O Ba O O Ba O As O O Ba O O As O Ba O O Ba O As O O Ba O O As O Ba O O Ba O As O O Ba O O As O Ba O Ga N Ga N Ga N Ga N Ga N Ga N Ga N Ga N Ga N Ga N Ga N Ga N Ga N Ga N Ga N Ga N Ga N Ga N Ga N Ga N Ga N Ga N Ga N Ga N Ga N Ga N Ga N Ga N Ga N Ga N Ga N Ga N Ga N Ga N Ga N Ga N", "substrate_atoms": 52, "positions_from_the_learned_potential_A": [[5.75, 6.04, 6.88], [2.87, 5.35, 7.4], [5.74, 1.01, 7.67], [5.75, 7.21, 8.1], [1.45, 3.78, 8.97], [4.3, 3.78, 8.97], [2.88, 1.48, 9.12], [4.34, 6.94, 9.08], [1.41, 6.94, 9.08], [5.75, 3.59, 9.84], [0.0, 2.08, 10.61], [2.88, 5.32, 10.95], [5.75, 4.79, 11.05], [2.88, 0.26, 11.5], [0.0, 7.52, 11.63], [2.88, 2.97, 11.99], [2.88, 1.45, 12.71], [4.26, 5.88, 13.42], [1.49, 5.88, 13.42], [0.0, 3.57, 13.55], [1.49, 1.27, 13.68], [4.26, 1.27, 13.68], [2.88, 5.69, 14.39], [2.88, 4.16, 15.11], [0.0, 7.44, 15.4], [2.88, 6.9, 15.59], [0.0, 2.36, 16.02], [2.88, 1.83, 16.21], [0.0, 5.1, 16.5], [0.0, 3.57, 17.22], [1.39, 0.19, 17.92], [4.36, 0.19, 17.92], [2.88, 5.69, 18.06], [4.36, 3.39, 18.19], [1.39, 3.39, 18.19], [0.0, 0.0, 18.9], [0.02, 6.29, 19.62], [2.87, 1.71, 19.96], [0.0, 1.19, 20.12], [2.84, 4.43, 20.53], [5.73, 3.95, 20.61], [3.01, 7.17, 21.02], [2.89, 5.64, 21.73], [4.31, 2.37, 22.53], [1.69, 1.74, 22.69], [5.64, 7.7, 22.52], [1.43, 5.52, 22.57], [4.31, 5.4, 22.61], [3.06, 1.99, 23.63], [3.78, 0.76, 24.58], [0.05, 3.94, 24.2], [2.59, 3.3, 24.59], [3.96, 6.44, 43.3], [5.63, 5.65, 43.52], [0.91, 6.33, 42.02], [2.78, 5.67, 41.98], [3.77, 6.32, 40.37], [3.75, 0.47, 40.4], [0.89, 6.31, 38.83], [2.78, 5.67, 38.83], [3.76, 6.31, 37.26], [3.74, 0.46, 37.26], [2.81, 3.71, 35.69], [2.78, 5.67, 35.69], [3.76, 6.31, 34.12], [5.66, 5.67, 34.12], [0.89, 6.31, 32.54], [2.78, 5.67, 32.54], [3.77, 6.31, 30.98], [3.74, 0.46, 30.98], [0.91, 6.32, 29.44], [2.8, 5.66, 29.42], [3.79, 6.32, 27.81], [3.7, 0.45, 27.82], [1.13, 6.47, 26.55], [2.77, 5.64, 26.34], [0.13, 3.83, 43.3], [1.79, 3.05, 43.52], [2.82, 3.72, 42.02], [4.69, 3.06, 41.98], [5.69, 3.72, 40.37], [5.67, 5.68, 40.4], [2.81, 3.71, 38.83], [4.7, 3.07, 38.83], [5.68, 3.71, 37.26], [5.66, 5.67, 37.26], [4.72, 1.11, 35.69], [4.7, 3.07, 35.69], [5.68, 3.71, 34.12], [1.83, 3.07, 34.12], [2.81, 3.71, 32.54], [4.7, 3.07, 32.54], [5.69, 3.7, 30.99], [5.66, 5.67, 30.99], [2.83, 3.7, 29.42], [4.71, 3.06, 29.44], [5.73, 3.69, 27.87], [5.67, 5.66, 27.84], [2.99, 3.77, 26.43], [4.74, 3.04, 26.4], [2.05, 1.23, 43.3], [3.71, 0.45, 43.52], [4.74, 1.12, 42.02], [0.86, 0.46, 41.98], [1.86, 1.11, 40.37], [1.83, 3.07, 40.4], [4.72, 1.11, 38.83], [0.87, 0.46, 38.83], [1.85, 1.11, 37.26], [1.83, 3.07, 37.26], [0.89, 6.31, 35.69], [0.87, 0.46, 35.69], [1.85, 1.11, 34.12], [3.74, 0.46, 34.12], [4.72, 1.11, 32.54], [0.87, 0.46, 32.54], [1.84, 1.1, 30.96], [1.83, 3.06, 30.98], [4.71, 1.1, 29.39], [0.86, 0.47, 29.39], [1.82, 1.12, 27.76], [1.84, 3.05, 27.84], [4.75, 1.13, 26.33], [0.77, 0.44, 26.22]], "relaxed_positions_A": [[5.75, 6.04, 6.88], [2.87, 5.35, 7.4], [5.74, 1.01, 7.67], [5.75, 7.21, 8.1], [1.45, 3.78, 8.97], [4.3, 3.78, 8.97], [2.88, 1.48, 9.12], [4.34, 6.94, 9.08], [1.41, 6.94, 9.08], [5.75, 3.59, 9.84], [0.0, 2.08, 10.61], [2.88, 5.32, 10.95], [5.75, 4.79, 11.05], [2.88, 0.26, 11.5], [0.0, 7.52, 11.63], [2.88, 2.97, 11.99], [2.88, 1.45, 12.71], [4.26, 5.88, 13.42], [1.49, 5.88, 13.42], [0.0, 3.57, 13.55], [1.49, 1.27, 13.68], [4.26, 1.27, 13.68], [2.88, 5.69, 14.39], [2.88, 4.16, 15.11], [0.0, 7.44, 15.4], [2.88, 6.9, 15.59], [0.0, 2.36, 16.02], [2.88, 1.83, 16.21], [0.0, 5.1, 16.5], [0.0, 3.57, 17.22], [1.39, 0.19, 17.92], [4.36, 0.19, 17.92], [2.88, 5.69, 18.06], [4.36, 3.39, 18.19], [1.39, 3.39, 18.19], [0.0, 0.0, 18.9], [0.02, 6.27, 19.58], [2.87, 1.7, 19.98], [0.0, 1.18, 20.13], [2.84, 4.42, 20.52], [5.73, 3.95, 20.63], [3.01, 7.15, 20.99], [2.89, 5.63, 21.72], [4.32, 2.38, 22.51], [1.7, 1.74, 22.65], [5.64, 7.7, 22.55], [1.43, 5.51, 22.56], [4.31, 5.4, 22.6], [3.06, 2.0, 23.6], [3.77, 0.77, 24.54], [0.05, 3.94, 24.22], [2.59, 3.32, 24.55], [3.96, 6.44, 43.27], [5.62, 5.66, 43.49], [0.9, 6.33, 41.99], [2.77, 5.67, 41.95], [3.77, 6.32, 40.35], [3.75, 0.47, 40.38], [0.88, 6.32, 38.8], [2.78, 5.67, 38.8], [3.76, 6.32, 37.23], [3.74, 0.47, 37.23], [2.8, 3.71, 35.66], [2.78, 5.67, 35.66], [3.76, 6.32, 34.09], [5.65, 5.67, 34.09], [0.88, 6.32, 32.52], [2.78, 5.67, 32.52], [3.76, 6.32, 30.95], [3.73, 0.47, 30.94], [0.9, 6.33, 29.41], [2.79, 5.68, 29.39], [3.77, 6.33, 27.78], [3.68, 0.47, 27.79], [1.12, 6.5, 26.52], [2.77, 5.67, 26.28], [0.12, 3.84, 43.27], [1.79, 3.05, 43.49], [2.82, 3.73, 41.99], [4.69, 3.07, 41.95], [5.69, 3.72, 40.35], [5.66, 5.68, 40.38], [2.8, 3.71, 38.8], [4.7, 3.07, 38.8], [5.68, 3.71, 37.23], [5.65, 5.67, 37.23], [4.72, 1.11, 35.66], [4.7, 3.07, 35.66], [5.68, 3.71, 34.09], [1.82, 3.07, 34.09], [2.8, 3.71, 32.52], [4.7, 3.07, 32.52], [5.68, 3.71, 30.96], [5.65, 5.67, 30.95], [2.81, 3.72, 29.4], [4.7, 3.07, 29.42], [5.72, 3.71, 27.85], [5.66, 5.67, 27.8], [2.98, 3.8, 26.4], [4.72, 3.05, 26.38], [2.04, 1.23, 43.27], [3.71, 0.45, 43.49], [4.74, 1.12, 41.99], [0.85, 0.46, 41.95], [1.85, 1.12, 40.35], [1.83, 3.08, 40.38], [4.72, 1.11, 38.8], [0.86, 0.47, 38.8], [1.84, 1.11, 37.23], [1.82, 3.07, 37.23], [0.88, 6.32, 35.66], [0.86, 0.47, 35.66], [1.84, 1.11, 34.09], [3.74, 0.47, 34.09], [4.72, 1.11, 32.52], [0.86, 0.47, 32.52], [1.83, 1.11, 30.93], [1.82, 3.07, 30.95], [4.7, 1.12, 29.37], [0.85, 0.48, 29.36], [1.81, 1.13, 27.73], [1.83, 3.07, 27.8], [4.74, 1.15, 26.31], [0.76, 0.47, 26.17]], "largest_force_eV_per_A": 0.025}, "run_times": ["structure search with the learned potential PET-MAD and D3 (124 atoms): 335 s on 16 vCPUs (AMD EPYC).", "r²SCAN+rVV10 potentials and edges of a bulk crystal in our DFT code, 2 runs (2 to 13 atoms): 6 to 8 s each on 16 vCPUs (AMD EPYC).", "HSE06 band edges of a bulk crystal in our DFT code, 2 runs (2 to 13 atoms): 4 to 15 s each on 16 vCPUs (AMD EPYC).", "r²SCAN+rVV10 relaxation of a slab in our DFT code, 3 runs (52 to 124 atoms): 108 to 334 s each on 16 vCPUs (AMD EPYC, Intel Xeon).", "r²SCAN+rVV10 single point of a slab in our DFT code, 3 runs (52 to 124 atoms): 42 to 476 s each on 16 vCPUs (AMD EPYC, Intel Xeon)."]}